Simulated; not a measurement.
{"reaction": "Cu(iPr-amd) + NH2 → Cu(CH3CH(CH3)NC(CH3)NC(CH3)CH3) + NH3", "what": "Abstraction in the gas: NH2 takes H from C.", "abbreviations": {"iPr-amd": "N,N'-diisopropylacetamidinate, C8H17N2"}, "about": "One reaction of two uncharged molecules in the gas. The first is a precursor for atomic layer or chemical vapour deposition, a fragment of one or the product of its earlier exchanges, and the other a co-reactant, etchant, by-product or radical that it may meet. Such reactions run where doses overlap, and are only analogues of those on a surface. The reaction was listed by rule, so the same pair may react faster in another way, and its molecules may never have been made. Each is taken as a monomer, though some, such as BH3 and many of Al's, dimerise. Formulas show which atoms are joined, and no multiple bonds.", "method": {"program": "PySCF 2.15.1, in Gaussian basis sets with density fitting. Elements beyond Kr have scalar-relativistic core potentials, and lighter ones no relativity.", "search": "The learned potential OrbMol-v2 searched each molecule's shapes, conformers and spins. It sought the path from random guesses with the bonds half made, and by drawing the free molecules together, and followed each saddle down on both sides. Isomers of one complex are taken to interconvert freely.", "structures": "The lowest few forms of each molecule and the lowest path's saddles were relaxed in ωB97X-D3(BJ), in def2-TZVP with def2-SVP on C and H. So were that path's intermediates, and the reactants' complex and the deepest one where the potential binds them by over 34 kJ/mol, in one whole spin. That functional also gave the harmonic vibrations (by finite differences), the dipoles, the Mayer bond orders and the Hirshfeld charges, whose free atoms are spherical, spin-restricted Hartree–Fock ones.", "energies": "Single points on those structures in def2-TZVPD, with no counterpoise correction. ωB97M-V is the main method, and each molecule has the spin that is lowest in it. Open shells are unrestricted, and so is a singlet saddle, pair's complex or molecule with a partly filled d shell, where ωB97X-D3(BJ) finds that lower. Those states were tested for stability only in that functional, from which the others start. The d⁰ molecules of Cr, Ru and Os were tested too, unless a doubt says otherwise, but are taken as open shells only where all four functionals prefer that by 8 kJ/mol or more, since exact exchange favours it. Other singlet molecules are restricted and untested. r²SCAN has no exact exchange, and usually puts barriers too low. Spin–orbit coupling is left out, but for the levels of free O, OH and halogen atoms, which are from separate first-order PBE0 runs in our DFT code.", "thermal_terms": "Ideal gases at 1 bar, of rigid rotors with unscaled harmonic vibrations, each in one conformer. The entropy of modes under about 100 cm⁻¹ is damped by Grimme's formula. All the methods share these terms.", "rates": "Transition-state theory from the free reactants over each saddle, with Eckart's tunnelling. That is in series with their meeting, as hard spheres 5 Å across, and with the products' parting, by detailed balance with such a meeting (or for a single product, with its falling apart at kT/h). They're forward rates, in the limit of high pressure, with any complex in a steady state. An error of 10 kJ/mol changes one eightfold at 300 °C. The shared entropies' error can be tenfold too, and isn't in the spread."}, "known_errors": ["Against measurements on small molecules, ωB97M-V missed three of our five marks. Its reaction enthalpies are off by 7 kJ/mol on average (8%) in 27 cases with no transition metal, which passed, and by 20 (24%) in 14 with one, which missed. Its 16 rates of abstraction are off threefold on average, which passed. Its 12 other rates are off twentyfold, and their changes between like cases by 106%, which missed. The worst are its only two of transition metals: Ti(NMe2)4 with NH3 is ten million times too slow, for no known reason, and Fe(CO)4 with H2, which changes spin, 20,000 times too fast. Its 20 activation energies are off by 7 kJ/mol (42%), which missed. In that order CCSD(T), which lacks that Ti case, is off by 6%, 16%, elevenfold, eightfold and 21%. Four more cases have no calculated rate. Nearly all the rates are of silanes and germanes, and none is of Mo, W, Ru, Rh or Ir, nor of an exchange between centres, a silylation, an addition to an oxo or a transfer of O.", "In 47 random cases with a rate, most of them small, a separate search from other random starts gave one over ten times higher in 1 (2%), by 300,000 times, and over ten times lower in 2.", "DFT refines only the potential's lowest saddle for a stage, unless that fails. "], "molecules": {"Cu(iPr-amd)": {"spin": "singlet", "reacting_bonds": ["C–H 1.11 Å, order 0.90"], "charges_e": ["Cu +0.36", "C -0.01"], "dipole_D": 0.46, "symmetry_number": 2}, "NH2": {"spin": "doublet", "dipole_D": 1.95, "symmetry_number": 2}, "Cu(CH3CH(CH3)NC(CH3)NC(CH3)CH3)": {"spin": "doublet", "charges_e": ["Cu +0.34"], "dipole_D": 2.29, "symmetry_number": 1}, "NH3": {"spin": "singlet", "reacting_bonds": ["N–H 1.01 Å, order 1.00"], "charges_e": ["N -0.33"], "dipole_D": 1.7, "symmetry_number": 3}}, "reaction_enthalpy_at_298_K_kJ_mol": {"ωB97M-V": -104.0, "PW6B95-D3(BJ)": -118.5, "PBE0-D3(BJ)": -118.4, "r²SCAN-D4": -138.5, "range": "34.5 kJ/mol, 29% of their mean size", "signs": "agree"}, "of_which_zero_point_kJ_mol": 6.4, "reaction_entropy_at_298_K_J_mol_K": 0.2, "ωB97M-V_reaction_free_energy_at_1_bar_kJ_mol": {"100 °C": -104.5, "200 °C": -105.3, "300 °C": -106.1, "400 °C": -107.0}, "paths": [{"whole_spin": "doublet", "tries": 224, "path": "The lowest found. A lower one may exist.", "stages": [{"saddle_between": "the reactants' complex and the products' complex, by descents on the potential, whose saddle is like this one", "imaginary_mode_cm-1": "272i", "enthalpy_over_the_free_reactants_at_298_K_kJ_mol": {"ωB97M-V": -113.3, "PW6B95-D3(BJ)": -131.3, "PBE0-D3(BJ)": -140.8, "r²SCAN-D4": -173.3, "range": "60.0 kJ/mol, 43% of their mean size", "signs": "agree"}, "of_which_zero_point_kJ_mol": 5.5, "entropy_at_298_K_J_mol_K": -162.1, "parting": ["C–H 1.23 Å, order 0.61"], "forming": ["N–H 1.65 Å, order 0.28"], "other_bonds_between_the_two": ["Cu–N 1.87 Å, order 0.73"], "charge_on_the_first_reactants_atoms_e": 0.23, "spin_on_them": 0.81, "structure_Å": "Cu 0.00 0.00 0.00; C -1.84 -2.02 3.18; H -1.72 -3.11 3.32; H -1.40 -1.50 4.05; H -2.91 -1.79 3.15; C -1.17 -1.62 1.88; N -0.60 -2.64 1.23; C -0.48 -2.82 -0.15; H 0.33 -2.02 -0.60; C -1.74 -2.53 -0.97; H -1.51 -2.56 -2.05; H -2.15 -1.54 -0.74; H -2.51 -3.29 -0.77; C 0.15 -4.18 -0.48; H -0.55 -5.00 -0.25; H 0.41 -4.23 -1.54; H 1.06 -4.32 0.12; N -1.10 -0.36 1.50; C -1.58 0.72 2.37; H -2.36 0.34 3.05; C -2.22 1.80 1.49; H -2.61 2.63 2.11; H -3.04 1.39 0.89; H -1.47 2.22 0.80; C -0.43 1.28 3.20; H 0.02 0.50 3.83; H -0.76 2.10 3.85; H 0.36 1.67 2.53; N 1.05 -0.74 -1.36; H 0.76 -0.74 -2.33; H 2.06 -0.75 -1.33"}], "lowest_complexes_found": [{"what": "the products' complex", "enthalpy_over_the_free_reactants_at_298_K_kJ_mol": {"ωB97M-V": -213.0, "PW6B95-D3(BJ)": -217.3, "PBE0-D3(BJ)": -225.1, "r²SCAN-D4": -247.2, "range": "34.2 kJ/mol, 15% of their mean size", "signs": "agree"}, "entropy_at_298_K_J_mol_K": -132.2, "parting": ["C–H 3.33 Å, order 0.00"], "forming": ["N–H 1.02 Å, order 0.96"], "other_bonds_between_the_two": ["Cu–N 1.97 Å, order 0.50"], "charge_on_the_first_reactants_atoms_e": -0.05, "spin_on_them": 0.98}, {"what": "the reactants' complex", "enthalpy_over_the_free_reactants_at_298_K_kJ_mol": {"signs": "agree"}, "entropy_at_298_K_J_mol_K": -143.9, "parting": ["C–H 1.10 Å, order 0.90"], "forming": ["N–H 5.38 Å, order 0.00"], "other_bonds_between_the_two": ["Cu–N 1.78 Å, order 1.07", "N–N 3.58 Å, order 0.13"], "charge_on_the_first_reactants_atoms_e": 0.24, "spin_on_them": 0.71}]}], "rates": {"°C": [100, 200, 300, 400], "log10_rate_constant_cm3_per_molecule_and_s": {"ωB97M-V": [-9.2, -9.2, -9.1, -9.1], "PW6B95-D3(BJ)": [-9.2, -9.2, -9.1, -9.1], "PBE0-D3(BJ)": [-9.2, -9.2, -9.1, -9.1], "r²SCAN-D4": [-9.2, -9.2, -9.1, -9.1], "range": [0.0, 0.0, 0.0, 0.0]}, "ωB97M-V_log10_chance_per_collision": [0.0, 0.0, 0.0, 0.0], "ωB97M-V_limited_at_300_°C_by": "the reactants' meeting, so this is only a ceiling, and the need to line up can make the real rate far lower", "ωB97M-V_tunnelling_factor_at_the_highest_saddle": [1.0, 1.0, 1.0, 1.0]}, "doubts": ["Some of these results are doubtful; see the notes after them."], "notes_on_the_results": {"doubts": ["Its highest saddle lies below the free reactants in electronic energy, where transition-state theory overstates the rate. No barrier was sought on the way into the complex before it."]}, "run_times": ["search over shapes, conformers and spins, with the learned potential OrbMol-v2, 2 runs (27 to 28 atoms): 116 to 272 s each on 16 vCPUs (AMD EPYC).", "ωB97X-D3(BJ) relaxations and vibrations, and single points in four functionals, in PySCF, 2 runs (27 to 28 atoms): 2,602 to 7,462 s each on 16 vCPUs (AMD EPYC, Intel Xeon).", "search over shapes, conformers and spins, with the learned potential OrbMol-v2, 2 runs (3 to 4 atoms): 9 to 12 s each on 4 vCPUs (AMD EPYC).", "ωB97X-D3(BJ) relaxations and vibrations, and single points in four functionals, in PySCF, 2 runs (3 to 4 atoms): 12 to 16 s each on 4 vCPUs (AMD EPYC).", "search for a reaction's path, with the learned potential OrbMol-v2, 2 runs (31 atoms): 1,250 to 1,384 s each on 16 vCPUs (AMD EPYC).", "ωB97X-D3(BJ) saddle search and vibrations, and single points in four functionals, in PySCF (31 atoms): 4,194 s on 16 vCPUs (AMD EPYC).", "ωB97X-D3(BJ) relaxation of a complex, its vibrations, and single points in four functionals, in PySCF, 2 runs (31 atoms): 6,011 to 8,446 s each on 16 vCPUs (Intel Xeon)."]}